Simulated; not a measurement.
{"property": "local vibrational modes of a defect", "host": "silicon", "formula": "Si", "defect": "Mg on a site of Si", "symbol": "Mg_Si", "charge": "+1", "space_group_of_the_host": "Fd-3m", "series": ["Local modes of an atom on a site of Si in silicon", "Local modes of Mg_Si in silicon, by charge", "Local modes of Mg_Si(+1) across hosts"], "method": "Every value is calculated by DFT, and not measured, in the plane-wave PAW program VASP 6.6.1, and is in the meta-GGA r²SCAN unless it's under another method's name. The cell has 216 sites, on the lattice of r²SCAN in our DFT code, with one mean-value k-point, a cutoff of 500 eV and the PAW files Mg and Si. Its charge has a uniform background, and its forces no correction for that. Each run began with a rough one in PBEsol, from neutral atoms, whose mismatch in charge can set off a BRMIX warning there. The form and spin that it starts from were the lowest at this charge in HSE06, in a search of many sites, shapes and spins in our DFT code, in which this charge is stable for some Fermi levels. That leaves out states whose carrier spreads into the host's bands. Such a search misses a lower form in about 4% of cases. r²SCAN relaxed that start, and moved the light atom (Mg#1) by ±0.02 Å along three axes. The other force constants began as the perfect supercell's in r²SCAN, with guessed springs for new bonds. Those that a local mode needs were then calculated, by further moves along it, until at least 95% of it lay along calculated moves. That analysis is by our own code. To compare methods, r²SCAN, the screened hybrid HSE06 and the GGAs PBEsol and RPBE were each set to relax the defect in a cell of 64 sites with one k-point, and to move one light atom there along its stiffest axis. All keep that one lattice. Each method's own would change its values. There is no dispersion term, spin–orbit coupling, temperature or zero-point expansion of the lattice.", "lab_check": "For modes of heavier atoms, r²SCAN passed a check against 45 measured lines in semiconductors, with none in an oxide. It found no mode for one. Its harmonic values of the rest were 2.0% off on average and 9% at worst, and its changes between defects in one host were 8% off, with the right sign in 269 of the 270 that were over 3%. HSE06 was about 2% off, and PBEsol and RPBE 3 to 4% too low. Over both H and heavier atoms, 45 isotope shifts were 4.6% off. Most of the measured lines were read in abstracts, reviews and tables, and no mode in a gap of the host's bands was among them.", "known_error": "In four defects in silicon, a 2×2×2 k-mesh changed the local modes in this cell by at most 1.3%. But it changed the two of H beside Pt by 6% and 25%, and H beside Ag didn't converge on it, so a defect with a deep level and a soft bond can be much further off. Harder PAW files at 950 eV changed 115 defects' modes by 0.5% on average and 7% at most. Moving every atom changed three defects' by at most 0.2%. A mode near a band's edge can count as local in one cell and not in another, and one can be missed if it's weakly localised, above all in a gap, or if it lies mostly on a displaced neighbour. Under 1,000 cm⁻¹ HSE06's values, which come from its forces, are now and then rough. ", "definitions": "A local mode here lies outside the perfect crystal's phonon bands (over 1% above their top, or in a gap and 2.5% clear of them), and has at least 30% of its kinetic energy on the light atoms and their neighbours. The defect's other atoms may have modes of their own, which are given apart, and only where they were calculated and lie over 2% above the bands. The point group is that of the atoms within about 3 Å of the defect, to 0.05 Å. Modes that it makes degenerate are given as one, at their mean, since the cell's shape and its k-points can split them, and can lower the point group too. Wavenumbers are harmonic unless they're called anharmonic, and are for each element's commonest isotope. Whether a mode shows in infrared absorption or Raman scattering isn't calculated. A light atom's force constants and own wavenumbers are with every other atom held, along its three principal axes, and aren't lines of a spectrum. Its quartiles are those of the wavenumbers among which its kinetic energy along that axis is shared once all atoms move. Inside the host's bands these are rough, since they rest mostly on the perfect crystal's force constants, and are no sharp lines. A small v is a vacancy.", "structure_in_r²SCAN": {"shape": "One Mg lies on a 4-fold site of Si, with 4 Si at 2.59 to 2.63 Å.", "point_group": "Td", "atoms_Å": {"Mg#1": "0.000 0.000 0.000", "Si#2": "-1.489 -1.490 -1.504", "Si#3": "-1.494 1.497 1.491", "Si#4": "1.499 -1.496 1.491", "Si#5": "1.517 1.516 -1.519"}, "largest_force_left_eV/Å": 0.007}, "electrons_in_r²SCAN": {"net_spin_μB": 3, "moments_in_the_atoms'_spheres_μB": {"Mg#1": 0.07, "Si#2": 0.12, "Si#3": 0.12, "Si#4": 0.12, "Si#5": 0.16}, "least_gap_within_one_spin_at_the_k_point_eV": 0.36, "energies_of_other_net_spins_above_it_unrelaxed_with_64_sites_and_one_k_point_eV": {"1 μB": -0.01, "5 μB": 1.55}}, "top_of_the_host's_phonon_bands_in_r²SCAN": "519 cm⁻¹, from the force constants of a perfect cell of 216 sites.", "local_modes": "In r²SCAN none was found about Mg#1, whose motion is shared among the host's own modes, or only weakly localised.", "light_atoms_in_r²SCAN": [{"atom": "Mg#1", "neighbours_Å": {"Si#3": 2.588, "Si#2": 2.588, "Si#4": 2.59, "Si#5": 2.628}, "principal_axes": [{"axis": "0.22 -0.78 -0.59", "force_constant_eV/Å²": 5.53, "own_wavenumber_cm⁻¹": 250, "quartiles_cm⁻¹": [130, 220, 310]}, {"axis": "0.79 -0.21 0.58", "force_constant_eV/Å²": 5.5, "own_wavenumber_cm⁻¹": 250, "quartiles_cm⁻¹": [130, 220, 310]}, {"axis": "-0.57 -0.59 0.57", "force_constant_eV/Å²": 4.95, "own_wavenumber_cm⁻¹": 237, "quartiles_cm⁻¹": [130, 200, 280]}]}], "own_wavenumber_of_Mg#1_along_its_stiffest_axis": {"by_method_with_64_sites_and_one_k_point_cm⁻¹": {"r²SCAN": 253, "HSE06": 246, "PBEsol": 248, "RPBE": 253}, "methods'_range_as_%_of_their_mean": 2.8}, "bonds_by_method_with_64_sites_and_one_k_point_Å": {"mean from Mg#1 to Si#3, Si#2, Si#4 and Si#5": {"r²SCAN": 2.604, "HSE06": 2.616, "PBEsol": 2.603, "RPBE": 2.599}}, "host_crystal": {"primitive_cell_Å": ["0.0000 2.7221 -2.7221", "-2.7221 -2.7221 0.0000", "0.0000 2.7221 2.7221"], "supercell_matrices": {"216 sites": [[-3, -6, -3], [-3, 0, 3], [-3, 0, -3]], "64 sites": [[-2, -4, -2], [-2, 0, 2], [-2, 0, -2]]}}, "run_times": ["r²SCAN relaxation, force constants and local modes, in VASP, in the main cell (216 atoms): 2,636 s on 32 vCPUs (Intel Xeon).", "r²SCAN relaxation and displacements, in VASP, in the small cell (64 atoms): 413 s on 16 vCPUs (AMD EPYC).", "HSE06 relaxation and displacements, in VASP, in the small cell (64 atoms): 491 s on 32 vCPUs (Intel Xeon).", "PBEsol relaxation and displacements, in VASP, in the small cell (64 atoms): 91 s on 16 vCPUs (AMD EPYC).", "RPBE relaxation and displacements, in VASP, in the small cell (64 atoms): 116 s on 16 vCPUs (AMD EPYC).", "r²SCAN single point at another spin, in VASP, in the small cell, 2 runs (64 atoms): 57 to 67 s each on 16 vCPUs (AMD EPYC)."]}